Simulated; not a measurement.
{"property": "nucleation of a metal on a surface: a small cluster, flat against heaped", "metal": "Mn", "atoms": 6, "substrate": "TiN(111), with a full layer of NH in the places of the next N", "series": ["Mn clusters on TiN(111), with a full layer of NH in the places of the next N, by the number of atoms", "Clusters of 6 atoms on TiN(111), with a full layer of NH in the places of the next N, by the metal", "Clusters of 6 Mn atoms, by the substrate"], "slab": "The slab was cut from the bulk crystal, with 7 atomic layers, of which 4 are Ti. The lowest 3 are held at the bulk's places. A held layer of O covers its back. Its cell has 120 atoms. The full, ordered layer is an idealised ending.", "method": "Plane-wave PAW DFT, with a dipole correction, a 3×3 k-mesh and 0.15 eV of Gaussian smearing, from which the energies are extrapolated to none. r²SCAN+rVV10 (cutoff 570 eV) chose the structures. RPBE (510 eV) and PBEsol (510 eV) relaxed those again wherever they give a value, with no wider search. All are on r²SCAN+rVV10's lattice. In the DFT code each final energy had a search for lower electronic states with collinear spins, which doesn't try every magnetic order. There is no spin–orbit, zero-point or thermal term, and no vibrations were calculated. The free atom is in each method's lowest state, which needn't be the real atom's.", "search": "The learned potentials PET-MAD-S v1.6.0 and PET-OMat-S v1.0.0 (with D3) and a third one relaxed 610 random, grown and altered starts, some of them as deep as the lone adatom, and any that split or came within 4.3 Å of its periodic image was dropped. r²SCAN+rVV10 at 450 eV on a 2×2 k-mesh shifted off Γ began to relax 26 of their low structures, and went on with 7, of which 4 had the full settings. A potential also chose some of the relaxations' steps, but every structure here ends on DFT's own forces (at most 0.06 eV/Å, or 0.08 in the other relaxed methods).", "definitions": "A cluster is heaped if an atom sits on top of others, or stands over 1.2 Å above one and clearly further from the slab, so an upright one counts. Any other is called flat, and can be tilted, puckered or even three-dimensional. Either may be a saddle. One under which a bond of the slab has parted counts apart, as reacted. Reactions, alloying and defects weren't searched for. But for their difference, the energies are of the lower of flat and heaped, and a positive binding is a gain.", "known_errors": "This method missed our own marks against measurements. In r²SCAN+rVV10, dimers' binding on metals had a median error of 47% (0.09 eV; always guessing the measured median gives 34%), too strong in 6 of 14, with the right sign in 10 of 11 changes over 0.1 eV. Lone atoms' binding, nearly all on metals, had a median error of 26% (0.53 eV; always guessing the measured median gives 15%), too strong in 21 of 26, with the right sign in 48 of 62 changes over 0.1 eV. Whether the flat cluster of six is the lower gave the observed wetting in 50 of 59 pairs, and wrongly said 'wets' in 9 and 'does not wet' in 0, while guessing that metals alone are wetted gets 50. No nitride, silica or passivated face was among these. A search of twice the effort from another seed, on 25 random pairs of this sort, ended over 0.1 eV lower for 8 of 129 structures and as much higher for 1 (by at most 1.2 eV, or 11% of that one's binding against free atoms). It found 6 forms that the first hadn't, and missed 3. With a denser mesh (and a metal one layer thicker) or a wider sheet, the binding per atom of 12 clusters of four against free atoms moved by at most 0.09 eV (2%). Heaped less flat moved by at most 0.11 eV (10% of its mean size), but for one case whose new search missed the lowest heap, by 2.0 eV.", "doubts": ["Some of these results are doubtful; see the notes after them."], "energies_eV": {"binding per atom, against lone adatoms": {"r²SCAN+rVV10": -0.02, "RPBE": 0.17, "PBEsol": 0.07}, "binding of the last atom, against a lone adatom": {"r²SCAN+rVV10": 0.06, "RPBE": 0.64}, "binding per atom, against free atoms": {"r²SCAN+rVV10": 2.27, "RPBE": 1.71, "PBEsol": 2.98}, "binding against two clusters, of 4 and 2 atoms": {"r²SCAN+rVV10": -0.41, "RPBE": 0.12}, "binding against two clusters, of 3 and 3 atoms": {"r²SCAN+rVV10": -0.57, "RPBE": 0.33, "PBEsol": -2.25}}, "agreement_on_the_sign": {"binding per atom, against lone adatoms": "too close to tell, as a value is within 0.04 eV of zero"}, "forms_not_found": {"flat": "Of the flat structures that r²SCAN+rVV10 followed, 2 reacted with the surface and 1 became heaped."}, "reacted_over_the_lowest_intact_in_r²SCAN+rVV10_eV": -5.02, "structures_in_r²SCAN+rVV10": {"surface_cell_ang": [[10.35, 0.0], [-5.17, 8.96]], "heaped": {"shape": "three-dimensional", "raised_atoms": 2, "distances_between_neighbours_ang": [2.49, 2.62, 2.69, 2.71, 2.82, 2.88, 2.89, 2.9, 3.01, 3.07], "each_atom's_nearest_in_the_slab_ang": ["N 2.08, N 2.09, N 2.11, H 2.29, H 2.36", "N 2.09, N 2.10, N 2.17, H 2.35", "N 2.08, N 2.11, N 2.16, H 2.34, H 2.39", "N 2.07, N 2.09, N 2.18, H 2.31", "H 3.19, N 3.46", "H 3.47"], "heights_over_the_clean_slab's_highest_atom_but_H_ang": [1.34, 1.42, 1.39, 1.38, 3.43, 3.72], "largest_move_of_a_slab_atom_but_H_ang": 0.2, "bader_charge_e": 3.09, "atoms'_Hirshfeld_moments_muB": [4.4, -4.0, 4.6, -4.3, 4.7, -4.7], "moment_of_the_cell_muB": 0.9, "work_function_eV": 3.28, "binding_within_the_cluster_lifted_off_and_frozen_eV": 6.45, "binding_of_that_frozen_cluster_to_the_slab_eV": 7.15, "distance_to_its_periodic_image_ang": 5.2, "atoms_from_its_middle_ang": ["Mn 0.68 -3.02 -0.77", "Mn 0.75 -0.14 -0.69", "Mn 0.64 2.75 -0.72", "Mn -1.87 1.46 -0.73", "Mn -0.38 0.79 1.32", "Mn 0.19 -1.83 1.60"], "nearest_slab_atoms_ang": ["N -1.07 2.91 -1.96", "N 1.61 -1.58 -1.94", "N 1.59 1.33 -1.92", "N -3.57 1.37 -1.96", "N -1.01 -3.08 -2.00", "N 1.52 -4.56 -1.95", "N 1.51 4.30 -1.94", "N -1.02 -0.14 -1.96", "H -1.57 -3.05 -1.15", "H -1.46 -0.75 -1.26", "H -1.37 3.74 -1.42", "H 1.67 -5.14 -1.12", "H 2.50 -1.63 -1.43", "H 2.49 1.41 -1.43", "H -4.24 1.32 -1.18", "H 1.73 4.89 -1.13", "Ti -0.18 -1.61 -3.24", "Ti -0.16 1.38 -3.23", "Ti -0.19 -4.61 -3.17", "Ti 2.46 -3.15 -3.21", "Ti -2.80 2.87 -3.23", "Ti -2.79 -0.12 -3.20", "Ti 2.45 2.93 -3.20", "Ti 2.45 -0.12 -3.27", "Ti -0.14 4.41 -3.23"]}, "reacted": {"shape": "planar", "distances_between_neighbours_ang": [2.77, 2.79, 2.81, 2.82, 2.84, 2.87, 2.88, 2.91, 2.91], "each_atom's_nearest_in_the_slab_ang": ["H 1.85, N 2.05, N 2.09, N 2.09", "H 1.90, N 2.02, N 2.04, N 2.10", "H 1.86, N 2.04, N 2.06, N 2.10", "H 1.80, N 1.98, N 2.11, N 2.11", "H 1.80, N 2.03, N 2.09, N 2.12", "H 1.80, N 2.03, N 2.11, N 2.11"], "heights_over_the_clean_slab's_highest_atom_but_H_ang": [1.27, 1.24, 1.26, 1.26, 1.27, 1.28], "slab_bonds_parted": {"H–N": 3}, "largest_move_of_a_slab_atom_but_H_ang": 0.18, "bader_charge_e": 6.42, "atoms'_Hirshfeld_moments_muB": [4.0, 3.9, -4.0, -4.1, 4.2, -4.3], "moment_of_the_cell_muB": -0.4, "work_function_eV": 3.51, "distance_to_its_periodic_image_ang": 5.4, "atoms_from_its_middle_ang": ["Mn -1.66 0.06 0.01", "Mn 0.79 -1.44 -0.02", "Mn 0.82 1.38 0.00", "Mn -1.60 -2.85 -0.01", "Mn -1.66 2.84 0.01", "Mn 3.30 0.01 0.02"], "nearest_slab_atoms_ang": ["H -2.06 1.48 1.11", "H 2.25 0.97 1.12", "H -0.29 -2.46 1.17", "N -0.87 -1.45 -1.21", "N 1.68 -0.06 -1.20", "N -0.81 1.47 -1.22", "N -3.40 0.00 -1.13", "N -0.89 4.44 -1.10", "N 1.70 -2.97 -1.13", "N 1.70 2.92 -1.12", "N -3.40 -3.01 -1.09", "N -0.86 -4.47 -1.14", "N 4.31 -1.47 -1.11", "N 4.30 1.47 -1.15", "N -3.43 2.97 -1.15", "H 4.46 1.96 -0.27", "H -3.93 2.86 -0.26", "H -0.52 -4.86 -0.26", "H -0.57 4.89 -0.24", "H 4.53 -1.95 -0.24", "H -3.98 0.03 -0.29", "H 1.96 -3.46 -0.28", "H 2.01 3.39 -0.27", "H -3.94 -2.96 -0.22", "Ti 0.01 -3.00 -2.36", "Ti -2.60 -1.50 -2.34", "Ti 0.01 2.98 -2.35", "Ti 2.59 1.49 -2.36", "Ti -2.60 1.48 -2.37", "Ti 2.60 -1.52 -2.35", "Ti 0.00 0.00 -2.43", "Ti -2.60 4.48 -2.34", "Ti 5.19 -0.01 -2.34", "Ti -2.59 -4.51 -2.33"]}}, "lone_adatom": {"binding_against_the_free_atom_eV": {"r²SCAN+rVV10": 2.28, "RPBE": 1.54, "PBEsol": 2.91}, "in_r²SCAN+rVV10": {"each_atom's_nearest_in_the_slab_ang": ["N 2.10, N 2.10, N 2.10, H 2.35, H 2.35, H 2.35"], "heights_over_the_clean_slab's_highest_atom_but_H_ang": [1.31], "largest_move_of_a_slab_atom_but_H_ang": 0.09, "bader_charge_e": 0.77, "atoms'_Hirshfeld_moments_muB": [5.1], "moment_of_the_cell_muB": 5.5, "work_function_eV": 3.13}}, "free_atom's_unpaired_electrons": {"r²SCAN+rVV10": 5.0, "RPBE": 5.0, "PBEsol": 5.0}, "clean_slab_in_r²SCAN+rVV10": {"work_function_eV": 2.51}, "other_runs": "Those of the lone adatom, the clean slab and the other references are in this pair's record of two atoms, and each smaller cluster's in its own.", "notes_on_the_results": {"doubts": ["The lone adatom is only metastable. A separate search found one that stretches or opens a bond of the surface, and is more strongly bound by 0.51 eV in r²SCAN+rVV10 (18% of its binding) and 0.57 eV in RPBE (27% of its binding).", "With 5 and 6 Mn a learned potential gave a lower structure that came too near its periodic image, such as an endless chain, so a larger cell may hold a lower and longer shape.", "With 2, 3, 4, 5 and 6 Mn a reacted structure lies lower in r²SCAN+rVV10, so the intact ones that the energies use are only metastable."]}, "run_times": ["relaxations with a learned potential, and not DFT, 4 runs (126 atoms): 1 to 33 s each on one shared H100.", "search for a cluster's structures on the learned potential PET-MAD-S v1.6.0 (126 atoms): 1,727 s on 8 vCPUs (AMD EPYC).", "search for a cluster's structures on the learned potential PET-OMat-S v1.0.0 (126 atoms): 747 s on 8 vCPUs (Intel Xeon).", "r²SCAN+rVV10 points of a first look at a cluster (first steps chosen on PET-MAD-S v1.6.0, corrected to them), in the DFT code, 7 runs (126 atoms): 356 to 1,268 s each on 16 vCPUs (AMD EPYC 9755, Intel Xeon).", "r²SCAN+rVV10 points of a first look at a cluster, in the DFT code, 5 runs (126 atoms): 247 to 741 s each on 16 vCPUs (AMD EPYC, AMD EPYC 9755, Intel Xeon).", "r²SCAN+rVV10 points of a first look at a cluster (first steps chosen on PET-OMat-S v1.0.0, corrected to them), in the DFT code, 6 runs (126 atoms): 269 to 465 s each on 16 vCPUs (AMD EPYC, Intel Xeon).", "r²SCAN+rVV10 points that relax a cluster (first steps chosen on PET-MAD-S v1.6.0, corrected to them), in the DFT code, 2 runs (126 atoms): 1,151 to 2,458 s each on 16 vCPUs (AMD EPYC, Intel Xeon).", "r²SCAN+rVV10 points that relax a cluster, in the DFT code, 2 runs (126 atoms): 356 to 362 s each on 16 vCPUs (Intel Xeon, Intel Xeon 6975P-C).", "r²SCAN+rVV10 points that relax a cluster (first steps chosen on PET-OMat-S v1.0.0, corrected to them), in the DFT code, 2 runs (126 atoms): 548 to 1,391 s each on 16 vCPUs (AMD EPYC 9755, Intel Xeon).", "r²SCAN+rVV10 points that relax a cluster, with the search for lower states (first steps chosen on PET-MAD-S v1.6.0, corrected to them), in the DFT code (126 atoms): 1,273 s on 32 vCPUs (AMD EPYC).", "r²SCAN+rVV10 points that relax a cluster, with the search for lower states (first steps chosen on PET-OMat-S v1.0.0, corrected to them), in the DFT code, 2 runs (126 atoms): 1,204 to 2,253 s each on 32 vCPUs (AMD EPYC).", "search for a cluster's structures at the lone adatom's depth, on the learned potential PET-MAD-S v1.6.0, 2 runs (126 atoms): 257 to 289 s each on 16 vCPUs (AMD EPYC, Intel Xeon).", "search for a cluster's structures at the lone adatom's depth, on the learned potential PET-OMat-S v1.0.0, 2 runs (126 atoms): 212 to 254 s each on 16 vCPUs (AMD EPYC, Intel Xeon).", "r²SCAN+rVV10 points of a first look at a cluster (first steps chosen on PET-MAD-S v1.6.0, corrected to them), in the DFT code, 4 runs (126 atoms): 29 to 43 s each on one H100.", "r²SCAN+rVV10 points of a first look at a cluster (first steps chosen on PET-OMat-S v1.0.0, corrected to them), in the DFT code, 4 runs (126 atoms): 28 to 31 s each on one H100.", "r²SCAN+rVV10 points that relax a cluster (first steps chosen on PET-MAD-S v1.6.0, corrected to them), in the DFT code (126 atoms): 38 s on one H100.", "r²SCAN+rVV10 points that relax a cluster, with the search for lower states (first steps chosen on PET-MAD-S v1.6.0, corrected to them), in the DFT code (126 atoms): 208 s on one H100.", "RPBE points that relax a cluster, with the search for lower states (first steps chosen on PET-MAD-S v1.6.0, corrected to them), in the DFT code (126 atoms): 1,082 s on 32 vCPUs (AMD EPYC 9755).", "PBEsol points that relax a cluster, with the search for lower states (first steps chosen on PET-MAD-S v1.6.0, corrected to them), in the DFT code (126 atoms): 1,955 s on 32 vCPUs (Intel Xeon).", "PBEsol points that relax a cluster, with the search for lower states, in the DFT code (126 atoms): 1,295 s on 32 vCPUs (AMD EPYC).", "r²SCAN+rVV10 single points of a cluster lifted off its slab, with the search for lower states, in the DFT code (6 atoms): 724 s on 8 vCPUs (AMD EPYC 9755)."]}